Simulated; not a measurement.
{"formula": "HfVSe4", "space_group": "C2/m", "property": "plasma frequency and Fermi velocity", "method": {"name": "r²SCAN+rVV10", "program": "The DFT code and BoltzTraP2 26.3.1", "known_error": "In our tests on 28 metals, its plasma frequencies missed the measured ones by 13% in the median and were mostly too high, most of all in the magnets Fe and FeSn, at 1.7 and 2.6 times the measured."}, "notes": ["BoltzTraP2 interpolated the bands from 3162 irreducible k-points. The sums over the Fermi surface are at 300 K, without spin–orbit coupling. The plasma frequency is Drude's, unscreened. All electrons are taken to have one mean free path λ, which isn't calculated. Correlations that make electrons heavier are left out.", "These are the figures of the magnetic order that is given, and can change much with that order.", "The remaining notes are on the crystal's structure and ground state.", "Without a U, r²SCAN+rVV10 can turn an insulating sulfide or selenide with moments into a metal, as r²SCAN did GaV₄S₈ in our tests, though most such metals had no gap in HSE06 either.", "r²SCAN+rVV10 can give a metal moments that are too large, or that the real one lacks, and can choose the wrong order."], "caution": "The crystal's structure or ground state is in some doubt; see the notes after the results.", "structure": {"cell": {"a": 13.758, "b": 3.594, "c": 6.228, "beta": 116.77}, "sites": [["Hf", "2a", 0, 0, 0], ["V", "2d", 0, 0.5, 0.5], ["Se", "4i", 0.1237, 0, 0.7759], ["Se", "4i", 0.3713, 0, 0.6963]], "relaxed_in": "r²SCAN+rVV10", "starting_structure": "a guess, made by putting other elements into a structure that a learned potential had relaxed, and scaling its cell"}, "values": {"plasma_frequency_eV": 1.88, "rms_fermi_velocity_1e5_m_per_s": 3.55, "resistivity_times_mean_free_path_1e-16_ohm_m2": 52.8, "lowest_plasma_frequency_eV": 1.16, "highest_plasma_frequency_eV": 2.21, "resistivity_times_mean_free_path_along_best_axis_1e-16_ohm_m2": 38.9, "resistivity_times_mean_free_path_along_worst_axis_1e-16_ohm_m2": 126, "spin_polarisation_of_current_percent": 22}, "ground_state": {"method": "r²SCAN+rVV10", "program": "dft", "energy_above_hull_meV_per_atom": 54, "magnetic_order": "ferromagnetic", "kind_of_order_is_decided_in_this_method": false}, "notes_on_the_results": {"notes": ["The plasma frequency is 2.21 eV along b, 2.09 at 2° from c and 1.16 at 2° from the normal to the bc plane, with a root mean square of 1.88.", "The resistivity times λ is 38.9 × 10⁻¹⁶ Ω m² along b, 43.2 at 2° from c and 126 at 2° from the normal to the bc plane, with a harmonic mean of 52.8.", "The mean plasma frequency is 1.46 eV for the majority spin and 1.18 eV for the minority spin, which add in squares. In these sums the two spins have 0.17 and 0.07 states per eV and atom, with root-mean-square velocities of 3.28 and 4.13 × 10⁵ m/s. With one relaxation time, the current's spin polarisation is 22%, in favour of the majority spin.", "The remaining notes are on the crystal's structure and ground state.", "The magnetic order is undecided, since the lowest states are too close to rank with confidence."]}, "run_times": {"this_property": ["r²SCAN+rVV10 single point with band energies, 9 runs (6 atoms, 648 k-points, spin-polarised): from 19 s (bands at 146 k-points) to 41 s (bands at 1,054 k-points) on 16 vCPUs (AMD EPYC), summing to 4.7 min.", "BoltzTraP2, band interpolation and Boltzmann transport, 4 runs (6 atoms, 8 bands): from 4 s (146 irreducible k-points) to 44 s (3,162 irreducible k-points) on 4 vCPUs (Intel Xeon), summing to 60 s.", "Together these used 80 vCPU-minutes."]}}